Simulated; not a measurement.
{"series": "Single impacts of Xe on bare Pt(111), at 45° from the normal, aimed at point 7 of an evenly scattered sequence", "what_changes": "the impact's energy", "about": "These values are gathered from the members' own records, and the series may have further members that aren't given here. A pair of members is compared in the methods that have both. The methods disagree on it if two put it in opposite orders, each by more than any stated margin, and it's otherwise too close to tell if one is within that margin. Signs are counted likewise. A percentage is null where the mean size is within the margin. Agreement between methods doesn't show that they're right.", "quantities": [{"quantity": "the share of its energy that the projectile takes away, in %", "methods_and_checks": ["Each value is from one trajectory of a neutral atom into a slab at rest, by Born–Oppenheimer dynamics in VASP in the functional that is named. In r²SCAN this method passed our check against measured scattering and trapping of noble gases on Pt and W, which doesn't test damage or sputtering. The periodic cells are small, which can change what leaves and the damage. Such cells were tested against much larger ones with Ar, on a learned potential. Where either cell lost an atom off its top, both lost as many in about 70%. The counts of broken bonds differed by 28% of their mean. Bonds are judged by distance."], "members": [{"member": "4 eV", "note": "In r²SCAN: The Xe is reflected, and keeps 2.67 eV (66.6% of its energy). Nothing else leaves within 496 fs. No bond is left broken or new.", "r²SCAN": 66.6}, {"member": "6.8 eV", "note": "In r²SCAN: The Xe is reflected, and keeps 4.43 eV (65.2% of its energy). Nothing else leaves within 410 fs. No bond is left broken or new.", "r²SCAN": 65.2}, {"member": "14.3 eV", "note": "In r²SCAN: The Xe is reflected, and keeps 7.72 eV (54.0% of its energy). Nothing else leaves within 308 fs. No bond is left broken or new.", "r²SCAN": 54.0}]}, {"quantity": "the projectile's greatest depth beneath the host's highest atom, in Å", "methods_and_checks": ["Each value is from one trajectory of a neutral atom into a slab at rest, by Born–Oppenheimer dynamics in VASP in the functional that is named. In r²SCAN this method passed our check against measured scattering and trapping of noble gases on Pt and W, which doesn't test damage or sputtering."], "members": [{"member": "4 eV", "r²SCAN": -2.07}, {"member": "6.8 eV", "r²SCAN": -1.91}, {"member": "14.3 eV", "r²SCAN": -1.65}]}, {"quantity": "the greatest kinetic energy of any of the slab's atoms, in eV", "methods_and_checks": ["Each value is from one trajectory of a neutral atom into a slab at rest, by Born–Oppenheimer dynamics in VASP in the functional that is named. In r²SCAN this method passed our check against measured scattering and trapping of noble gases on Pt and W, which doesn't test damage or sputtering."], "members": [{"member": "4 eV", "r²SCAN": 0.49}, {"member": "6.8 eV", "r²SCAN": 0.92}, {"member": "14.3 eV", "r²SCAN": 2.68}]}, {"quantity": "the potential energy at the step with the greatest force on the projectile, in eV", "methods_and_checks": ["Single points in VASP on structures from one r²SCAN trajectory for each member, counted from the slab at rest and the projectile far away. All the methods share those structures, and what an impact leaves is partly chance, so their agreement doesn't make a jump between members a trend. No such energy has been checked against a measurement."], "members": [{"member": "4 eV", "r²SCAN": 1.44, "r²SCAN+rVV10": 1.13, "PBEsol": 1.02, "RPBE": 2.15}, {"member": "6.8 eV", "r²SCAN": 2.17, "r²SCAN+rVV10": 1.85, "PBEsol": 1.68, "RPBE": 2.91}, {"member": "14.3 eV", "r²SCAN": 4.88, "r²SCAN+rVV10": 4.52, "PBEsol": 4.15, "RPBE": 5.95}], "agreement": {"margin": 0.2, "all methods": {"on_each_member's_sign": {"agree": 3, "disagree": 0}, "on_each_pair's_order": {"agree": 3, "disagree": 0}}, "r²SCAN+rVV10 against r²SCAN": {"on_each_member's_sign": {"agree": 3, "disagree": 0}, "on_each_pair's_order": {"agree": 3, "disagree": 0}, "mean_difference": -0.33, "mean_absolute_difference_as_percent_of_the_mean_size": 11.7, "mean_absolute_difference_in_changes_between_members_as_percent_of_their_mean_size": 1.5}, "PBEsol against r²SCAN": {"on_each_member's_sign": {"agree": 3, "disagree": 0}, "on_each_pair's_order": {"agree": 3, "disagree": 0}, "mean_difference": -0.547, "mean_absolute_difference_as_percent_of_the_mean_size": 19.3, "mean_absolute_difference_in_changes_between_members_as_percent_of_their_mean_size": 9.0}, "RPBE against r²SCAN": {"on_each_member's_sign": {"agree": 3, "disagree": 0}, "on_each_pair's_order": {"agree": 3, "disagree": 0}, "mean_difference": 0.84, "mean_absolute_difference_as_percent_of_the_mean_size": 29.7, "mean_absolute_difference_in_changes_between_members_as_percent_of_their_mean_size": 10.5}}}]}